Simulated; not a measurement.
{"series": "Ideal strengths of anti-ThCr2Si2-type Bi2O2Se", "what_changes": "the load", "about": "These values are gathered from the members' own records, and the series may have further members that aren't given here. A pair of members is compared in the methods that have both. The methods disagree on it if two put it in opposite orders, each by more than any stated margin, and it's otherwise too close to tell if one is within that margin. Signs are counted likewise. A percentage is null where the mean size is within the margin. Agreement between methods doesn't show that they're right.", "quantities": [{"quantity": "the peak stress, in GPa", "methods_and_checks": [{"for": ["tension along [0 0 1]", "tension along [1 0 0]", "tension along [1 1 0]"], "about": "The ideal strength is the first peak of the true stress against the engineering strain, along a path that keeps the cell's periodicity and the symmetry that the load leaves. It is an upper bound for a crystal with no defects, and real ones usually fail far below it. Each functional followed its own path in VASP 6.6.1 (a patched build), but any value of HSE06's is an estimate from a single point. On the cases calculated so far, the main method missed its check against published measurements, most of them taken from abstracts or at second hand: the limit in tension should be at least the strength of the best whiskers, nanowires and sheets, and was 2.4 times that at the median of 31 axes. But it was over 10% below in 5, mostly fcc metals along [1 1 0], whose measurements are themselves doubtful. Over all, the order was right in 84% of the pairs whose measurements differ by over 30%."}, {"for": ["shear on (0 0 1) along [0 1 0]", "shear on (0 0 1) along [1 1 0]", "shear on (0 1 0) along [1 0 0]"], "about": "The ideal strength is the first peak of the true stress against the engineering strain, along a path that keeps the cell's periodicity and the symmetry that the load leaves. It is an upper bound for a crystal with no defects, and real ones usually fail far below it. Each functional followed its own path in VASP 6.6.1 (a patched build), but any value of HSE06's is an estimate from a single point. On the cases calculated so far, the main method missed its check against published measurements, most of them taken from abstracts or at second hand: a crystal's lowest limit in shear differed from the stress at an indenter's first pop-in by 38% (1.9 GPa) at the median of 22 crystals, and was the higher in 12, and the order was right in 83% of the pairs whose measurements differ by over 30%."}], "members": [{"member": "tension along [0 0 1]", "note": "In r²SCAN the path becomes unstable at about 2.5% strain and 2.67 GPa, which is 16% of its highest stress, by a soft phonon at Γ. Beyond that the crystal would leave this path. It may fail there, or turn into a less symmetric form that carries more, which wasn't followed.", "r2SCAN": 16.8, "PBEsol": 16.0, "RPBE": 13.3, "HSE06": 17.6}, {"member": "tension along [1 0 0]", "note": "In r²SCAN the path becomes unstable at about 0.32% strain and 0.4 GPa, which is 2% of its highest stress, by a soft phonon at Γ. Beyond that the crystal would leave this path. It may fail there, or turn into a less symmetric form that carries more, which wasn't followed.", "r2SCAN": 18.3, "PBEsol": 18.1, "RPBE": 14.1, "HSE06": 18.8}, {"member": "tension along [1 1 0]", "note": "In r²SCAN the path becomes unstable at about 0.35% strain and 0.53 GPa, which is 2% of its highest stress, by a soft phonon at Γ. Beyond that the crystal would leave this path. It may fail there, or turn into a less symmetric form that carries more, which wasn't followed.", "r2SCAN": 22.5, "PBEsol": 19.8, "RPBE": 18.4, "HSE06": 23.0}, {"member": "shear on (0 0 1) along [0 1 0]", "note": "In r²SCAN the path becomes unstable at no more than 14.0% strain and 1.85 GPa, which is 66% of its highest stress, by a soft phonon at q = (0.333, 0, 1). Beyond that the crystal would leave this path. It may fail there, or turn into a less symmetric form that carries more, which wasn't followed. HSE06's estimate is rough, since on its coarser k-mesh the same estimate of r²SCAN's own stress is 8% off.", "r2SCAN": 2.79, "PBEsol": 3.11, "RPBE": 0.84, "HSE06": 2.41}, {"member": "shear on (0 0 1) along [1 1 0]", "note": "In r²SCAN the path becomes unstable at about 14.5% strain and 3.03 GPa, which is 47% of its highest stress, by a soft phonon at Γ. Beyond that the crystal would leave this path. It may fail there, or turn into a less symmetric form that carries more, which wasn't followed.", "r2SCAN": 6.39, "PBEsol": 7.08, "RPBE": 3.75, "HSE06": 5.97}, {"member": "shear on (0 1 0) along [1 0 0]", "note": "In r²SCAN the path becomes unstable at very roughly 1.1% strain and 0.69 GPa, which is 5% of its highest stress, by a soft phonon at Γ. The tests place it only between 0.0 and 2.19 GPa. Beyond that the crystal would leave this path. It may fail there, or turn into a less symmetric form that carries more, which wasn't followed. HSE06's estimate is rough, since on its coarser k-mesh the same estimate of r²SCAN's own stress is 9% off.", "r2SCAN": 14.0, "PBEsol": 13.0, "RPBE": 11.6, "HSE06": 15.3}], "agreement": {"margin": 0.2, "all methods": {"on_each_member's_sign": {"agree": 6, "disagree": 0}, "on_each_pair's_order": {"agree": 15, "disagree": 0}}, "PBEsol against r2SCAN": {"on_each_member's_sign": {"agree": 6, "disagree": 0}, "on_each_pair's_order": {"agree": 15, "disagree": 0}, "mean_difference": -0.615, "mean_absolute_difference_as_percent_of_the_mean_size": 7.1, "mean_absolute_difference_in_changes_between_members_as_percent_of_their_mean_size": 15.7}, "RPBE against r2SCAN": {"on_each_member's_sign": {"agree": 6, "disagree": 0}, "on_each_pair's_order": {"agree": 15, "disagree": 0}, "mean_difference": -3.13, "mean_absolute_difference_as_percent_of_the_mean_size": 23.3, "mean_absolute_difference_in_changes_between_members_as_percent_of_their_mean_size": 12.6}, "HSE06 against r2SCAN": {"on_each_member's_sign": {"agree": 6, "disagree": 0}, "on_each_pair's_order": {"agree": 15, "disagree": 0}, "mean_difference": 0.383, "mean_absolute_difference_as_percent_of_the_mean_size": 4.8, "mean_absolute_difference_in_changes_between_members_as_percent_of_their_mean_size": 8.9}}}, {"quantity": "the strain at the peak, in per cent", "methods_and_checks": [{"for": ["tension along [0 0 1]", "tension along [1 0 0]", "tension along [1 1 0]"], "about": "The ideal strength is the first peak of the true stress against the engineering strain, along a path that keeps the cell's periodicity and the symmetry that the load leaves. It is an upper bound for a crystal with no defects, and real ones usually fail far below it. Each functional followed its own path in VASP 6.6.1 (a patched build), but any value of HSE06's is an estimate from a single point. On the cases calculated so far, the main method missed its check against published measurements, most of them taken from abstracts or at second hand: the limit in tension should be at least the strength of the best whiskers, nanowires and sheets, and was 2.4 times that at the median of 31 axes. But it was over 10% below in 5, mostly fcc metals along [1 1 0], whose measurements are themselves doubtful. Over all, the order was right in 84% of the pairs whose measurements differ by over 30%."}, {"for": ["shear on (0 0 1) along [0 1 0]", "shear on (0 0 1) along [1 1 0]", "shear on (0 1 0) along [1 0 0]"], "about": "The ideal strength is the first peak of the true stress against the engineering strain, along a path that keeps the cell's periodicity and the symmetry that the load leaves. It is an upper bound for a crystal with no defects, and real ones usually fail far below it. Each functional followed its own path in VASP 6.6.1 (a patched build), but any value of HSE06's is an estimate from a single point. On the cases calculated so far, the main method missed its check against published measurements, most of them taken from abstracts or at second hand: a crystal's lowest limit in shear differed from the stress at an indenter's first pop-in by 38% (1.9 GPa) at the median of 22 crystals, and was the higher in 12, and the order was right in 83% of the pairs whose measurements differ by over 30%."}], "members": [{"member": "tension along [0 0 1]", "note": "In r²SCAN the path becomes unstable at about 2.5% strain and 2.67 GPa, which is 16% of its highest stress, by a soft phonon at Γ. Beyond that the crystal would leave this path. It may fail there, or turn into a less symmetric form that carries more, which wasn't followed.", "r2SCAN": 27.5, "PBEsol": 27.5, "RPBE": 27.5}, {"member": "tension along [1 0 0]", "note": "In r²SCAN the path becomes unstable at about 0.32% strain and 0.4 GPa, which is 2% of its highest stress, by a soft phonon at Γ. Beyond that the crystal would leave this path. It may fail there, or turn into a less symmetric form that carries more, which wasn't followed.", "r2SCAN": 25.0, "PBEsol": 30.0, "RPBE": 25.0}, {"member": "tension along [1 1 0]", "note": "In r²SCAN the path becomes unstable at about 0.35% strain and 0.53 GPa, which is 2% of its highest stress, by a soft phonon at Γ. Beyond that the crystal would leave this path. It may fail there, or turn into a less symmetric form that carries more, which wasn't followed.", "r2SCAN": 28.6, "PBEsol": 27.5, "RPBE": 30.0}, {"member": "shear on (0 0 1) along [0 1 0]", "note": "In r²SCAN the path becomes unstable at no more than 14.0% strain and 1.85 GPa, which is 66% of its highest stress, by a soft phonon at q = (0.333, 0, 1). Beyond that the crystal would leave this path. It may fail there, or turn into a less symmetric form that carries more, which wasn't followed. HSE06's estimate is rough, since on its coarser k-mesh the same estimate of r²SCAN's own stress is 8% off.", "r2SCAN": 28.0, "PBEsol": 22.3, "RPBE": 24.5}, {"member": "shear on (0 0 1) along [1 1 0]", "note": "In r²SCAN the path becomes unstable at about 14.5% strain and 3.03 GPa, which is 47% of its highest stress, by a soft phonon at Γ. Beyond that the crystal would leave this path. It may fail there, or turn into a less symmetric form that carries more, which wasn't followed.", "r2SCAN": 31.5, "PBEsol": 31.5, "RPBE": 29.1}, {"member": "shear on (0 1 0) along [1 0 0]", "note": "In r²SCAN the path becomes unstable at very roughly 1.1% strain and 0.69 GPa, which is 5% of its highest stress, by a soft phonon at Γ. The tests place it only between 0.0 and 2.19 GPa. Beyond that the crystal would leave this path. It may fail there, or turn into a less symmetric form that carries more, which wasn't followed. HSE06's estimate is rough, since on its coarser k-mesh the same estimate of r²SCAN's own stress is 9% off.", "r2SCAN": 35.0, "PBEsol": 31.5, "RPBE": 35.0}], "agreement": {"margin": 2.0, "all methods": {"on_each_member's_sign": {"agree": 6, "disagree": 0}, "on_each_pair's_order": {"agree": 4, "disagree": 3, "too_close_to_tell": 8}}, "PBEsol against r2SCAN": {"on_each_member's_sign": {"agree": 6, "disagree": 0}, "on_each_pair's_order": {"agree": 6, "disagree": 3, "too_close_to_tell": 6}, "mean_difference": -0.883, "mean_absolute_difference_as_percent_of_the_mean_size": 8.7, "mean_absolute_difference_in_changes_between_members_as_percent_of_their_mean_size": 104.0}, "RPBE against r2SCAN": {"on_each_member's_sign": {"agree": 6, "disagree": 0}, "on_each_pair's_order": {"agree": 9, "disagree": 0, "too_close_to_tell": 6}, "mean_difference": -0.75, "mean_absolute_difference_as_percent_of_the_mean_size": 4.2, "mean_absolute_difference_in_changes_between_members_as_percent_of_their_mean_size": 50.6}}}]}